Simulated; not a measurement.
{"material": "I4₁/amd YVO₄(110) on Fm-3m ScN(100)", "family": "junctions of semiconductors and insulators", "design": {"substrate": "ScN", "film": "YVO4", "fit": 1}, "method": "One abrupt interface between two stoichiometric slabs in vacuum, at 0 K, with the film strained to the substrate. Indices are on the axes of each space group's standard setting. Each crystal was relaxed beforehand in r²SCAN+rVV10 in VASP. The learned potential PET-MAD ranked its faces and endings, and with D3 chose the arrangement, and but for magnetic metals and some other magnets set the film's thinning and inner displacements and each slab's far face, which DFT holds as they are. r²SCAN+rVV10 in our DFT code (PAW, 480 eV, dipole correction) relaxed up to 6 Å on each side of the interface, and the same atoms of each slab alone, for up to three pairs of endings. The values are those of the pair with the highest work of separation less the cost of its two cuts, which is the potential's less what the bare slabs gain in DFT. Band edges are those of the unstrained bulk crystals in HSE06, plus any spin–orbit shift from r²SCAN in VASP, lined up by the atoms' potentials in each slab's middle, and followed to the interface along any field there.", "check_against_measurements": {"summary": "The valence offsets were compared with published measurements on 103 pairs, whatever face was measured, and the conduction offsets on 40, many of them derived from measured gaps. They were 0.91 and 0.93 eV off (root mean square). Half of the valence offsets were within 0.38 eV, but 19 missed by over 1 eV, and the worst by 3.9 eV. Sorted afterwards, those with a face that is said to be made neutral by a partly filled plane, or with a warning of a field, did no better than predicting no change, and those with a gap of over 6 eV were about 1.2 eV off. The work and the dipole are unchecked. About a fifth of the library was added after this comparison: most of its magnets, ordered alloys and semimetals, every crystal of over 24 atoms, and those with Pr, Nd or a noble gas.", "properties": {"valence offset": {"bar": "missed, with a mean error in a change of 0.92 eV, against a bar of 0.35 and 1.76 for predicting no change", "least_change_taken_as_resolved": "0.95 eV"}, "conduction offset": {"bar": "missed, with a mean error in a change of 0.70 eV, against a bar of 0.35 and 1.42 for predicting no change", "least_change_taken_as_resolved": "0.95 eV"}}}, "known_limit": "Our DFT code often warns that a k-mesh, which is shifted off Γ, lacks the crystal's symmetry. For 107 bulk crystals with that warning, the HSE06 gaps were within 0.1 eV of VASP's. Its effect on the slabs is untested.", "warnings": ["Nothing tests how far the two crystals would react in time, or whether this interface could be grown. Other faces, endings or oxygen contents can give very different values."], "caution": "Some of these results are doubtful; see the notes after them.", "substrate": {"formula": "ScN", "space_group": "Fm-3m", "lattice_lengths_A": [4.503, 4.503, 4.503], "face": "(100)", "cells_in_the_ending": 1, "outer_planes_before_relaxing": "ScN, ScN at 2.3 Å", "on_the_relaxed_bare_face": "each element's outermost atom lies at a depth of 0.0 Å for N and 0.0 Å for Sc", "hse06_gap_eV": 0.92, "r2scan_rvv10_gap_without_spin_orbit_coupling_eV": 0.32, "spin_orbit_coupling_included": false, "bare_ionisation_energy_eV": 4.22, "bare_electron_affinity_eV": 3.29}, "film": {"formula": "YVO4", "space_group": "I4_1/amd", "lattice_lengths_A": [7.104, 7.104, 6.284], "face": "(110)", "cells_in_the_ending": 1, "outer_planes_before_relaxing": "O₂, YV at 0.9 Å, O₂ at 1.9 Å, O₂ at 2.5 Å", "on_the_relaxed_bare_face": "each element's outermost atom lies at a depth of 0.0 Å for O, 0.9 Å for V and 1.1 Å for Y", "note": "The lattice lengths are the unstrained crystal's, and the bare levels the strained film's.", "hse06_gap_eV": 4.45, "r2scan_rvv10_gap_without_spin_orbit_coupling_eV": 3.3, "spin_orbit_coupling_included": true, "bare_ionisation_energy_eV": 8.69, "bare_electron_affinity_eV": 4.24}, "fit": "2 cells of YVO₄(110) on 6 of ScN(100), with [001] along [011], in 60.8 Å² and 216 atoms; the film is strained by +1.4% and −4.9% in the plane and +3.1% along its normal", "values": {"valence_offset_eV": -3.97, "conduction_offset_eV": -0.44, "work_of_separation_J_per_m2": 1.11, "shortest_distance_across_A": 1.75, "interface_dipole_eV": 0.51, "alignment": "staggered (type II), with the lower conduction edge in YVO₄ and the higher valence edge in ScN"}, "standard_errors": {"valence_offset_eV": 0.2, "conduction_offset_eV": 0.2, "interface_dipole_eV": 0.2}, "definitions": {"valence_offset_eV": "The film's valence edge less the substrate's.", "conduction_offset_eV": "The film's conduction edge less the substrate's.", "work_of_separation_J_per_m2": "The energy to part the interface into two relaxed slabs, with the film still strained.", "shortest_distance_across_A": "The shortest distance between an atom of the substrate and one of the film.", "interface_dipole_eV": "How far joining raises the film's levels against the substrate's, from where a common vacuum level puts them.", "standard_errors": "Rough allowances for tied endings, a field in a slab, charge in r²SCAN's bands or a semimetal's gap on the k-mesh. They aren't statistical, and leave out the method's own error."}, "search": ["the learned potential PET-MAD, with D3's dispersion, relaxed 32 placings, and has a work of separation of 1.41 J/m² for this one", "ScN ends, before relaxing and in one cell of its face, in ScN, ScN at 2.3 Å", "YVO₄ ends, before relaxing and in one cell of its face, in O₂, YV at 0.9 Å, O₂ at 1.9 Å, O₂ at 2.5 Å"], "other_endings": [], "bonding": "shortest distance across 1.75 Å (V–N, the film's atom first); contacts within 1.17 times their covalent radii and 0.7 Å of both atoms' shortest: V–N 1.6 per nm² at 1.75 Å, O–Sc 9.9 per nm² at 2.07–2.23 Å, Y–N 1.6 per nm² at 2.48 Å", "structure": {"cell_A": [[6.369, 0.0, 0.0], [0.0, 9.553, 0.0], [0.0, 0.0, 56.0]], "symbols": "Sc N Sc N Sc N Sc N Sc N Sc N Sc N Sc N Sc N Sc N Sc N Sc N Sc N Sc N Sc N Sc N Sc N Sc N Sc N Sc N Sc N Sc N Sc N Sc N Sc N Sc N Sc N Sc N Sc N Sc N Sc N Sc N Sc N Sc N Sc N Sc N Sc N Sc N Sc N Sc N Sc N Sc N Sc N Sc N Sc N Sc N Sc N Sc N Sc N Sc N Sc N Sc N Sc N Sc N Sc N Sc N Sc N Sc N Sc N Sc N O O Y V O O O O Y V O O O O Y V O O O O Y V O O O O Y V O O O O Y V O O O O Y V O O O O Y V O O O O Y V O O O O Y V O O O O Y V O O O O Y V O O O O Y V O O O O Y V O O O O Y V O O O O Y V O O", "substrate_atoms": 120, "positions_from_the_learned_potential_A": [[1.59, 1.59, 6.97], [0.0, 9.55, 6.95], [0.0, 0.0, 9.15], [1.59, 1.59, 9.13], [1.59, 1.59, 11.37], [0.0, 0.0, 11.37], [0.0, 0.0, 13.62], [1.59, 1.59, 13.62], [1.59, 1.59, 15.87], [0.0, 0.0, 15.87], [0.0, -0.0, 18.12], [1.59, 1.59, 18.12], [1.59, 1.59, 20.37], [0.0, -0.0, 20.37], [0.0, 9.54, 22.61], [1.59, 1.58, 22.57], [1.59, 1.58, 24.79], [6.35, 9.53, 24.83], [0.04, 0.13, 27.12], [1.54, 1.58, 26.9], [1.59, 4.78, 6.97], [0.0, 3.18, 6.95], [0.0, 3.18, 9.15], [1.59, 4.78, 9.13], [1.59, 4.78, 11.37], [-0.0, 3.18, 11.37], [0.0, 3.18, 13.62], [1.59, 4.78, 13.62], [1.59, 4.78, 15.87], [0.0, 3.18, 15.87], [0.0, 3.18, 18.12], [1.59, 4.78, 18.12], [1.59, 4.78, 20.37], [0.0, 3.18, 20.37], [6.36, 3.19, 22.59], [1.59, 4.79, 22.57], [1.6, 4.79, 24.79], [0.0, 3.2, 24.78], [6.37, 3.19, 26.97], [1.64, 4.79, 26.9], [1.59, 7.96, 6.97], [0.0, 6.37, 6.95], [0.0, 6.37, 9.15], [1.59, 7.96, 9.13], [1.59, 7.96, 11.37], [-0.0, 6.37, 11.37], [0.0, 6.37, 13.62], [1.59, 7.96, 13.62], [1.59, 7.96, 15.87], [0.0, 6.37, 15.87], [0.0, 6.37, 18.12], [1.59, 7.96, 18.12], [1.59, 7.96, 20.37], [0.0, 6.37, 20.37], [0.01, 6.38, 22.61], [1.59, 7.96, 22.59], [1.59, 7.96, 24.91], [6.36, 6.38, 24.84], [0.06, 6.24, 27.13], [1.59, 7.96, 27.1], [4.78, 1.59, 6.97], [3.18, 9.55, 6.95], [3.19, 0.0, 9.15], [4.78, 1.59, 9.13], [4.78, 1.59, 11.37], [3.18, -0.0, 11.37], [3.18, 0.0, 13.62], [4.78, 1.59, 13.62], [4.78, 1.59, 15.87], [3.18, 0.0, 15.87], [3.18, -0.0, 18.12], [4.78, 1.59, 18.12], [4.78, 1.59, 20.37], [3.18, -0.0, 20.37], [3.18, 9.54, 22.61], [4.78, 1.59, 22.57], [4.77, 1.58, 24.82], [3.19, 9.54, 24.84], [3.12, 0.13, 27.13], [4.8, 1.65, 26.97], [4.78, 4.78, 6.97], [3.18, 3.18, 6.95], [3.19, 3.18, 9.15], [4.78, 4.78, 9.13], [4.78, 4.78, 11.37], [3.18, 3.18, 11.37], [3.18, 3.18, 13.62], [4.78, 4.78, 13.62], [4.78, 4.78, 15.87], [3.18, 3.18, 15.87], [3.18, 3.18, 18.12], [4.78, 4.78, 18.12], [4.78, 4.78, 20.37], [3.18, 3.18, 20.37], [3.19, 3.18, 22.59], [4.78, 4.78, 22.57], [4.78, 4.79, 24.82], [3.18, 3.17, 24.78], [3.18, 3.18, 26.97], [4.75, 4.72, 26.98], [4.78, 7.96, 6.97], [3.18, 6.37, 6.95], [3.19, 6.37, 9.15], [4.78, 7.96, 9.13], [4.78, 7.96, 11.37], [3.18, 6.37, 11.37], [3.18, 6.37, 13.62], [4.78, 7.96, 13.62], [4.78, 7.96, 15.87], [3.18, 6.37, 15.87], [3.18, 6.37, 18.12], [4.78, 7.96, 18.12], [4.78, 7.96, 20.37], [3.18, 6.37, 20.37], [3.18, 6.38, 22.61], [4.78, 7.96, 22.6], [4.78, 7.96, 24.82], [3.2, 6.39, 24.83], [3.14, 6.24, 27.13], [4.78, 7.96, 27.11], [1.95, 6.34, 49.05], [1.23, 0.03, 49.04], [0.0, 5.58, 47.98], [0.0, 0.8, 48.18], [2.09, 4.6, 47.22], [1.09, 1.8, 47.23], [5.87, 4.14, 46.39], [3.68, 2.26, 46.4], [1.59, 3.19, 45.53], [4.78, 3.19, 45.48], [5.88, 2.28, 44.57], [3.67, 4.1, 44.56], [2.09, 1.71, 43.83], [1.09, 4.66, 43.82], [6.37, 0.8, 42.9], [6.37, 5.58, 42.89], [2.07, 9.46, 41.95], [1.11, 6.48, 41.95], [2.7, 4.09, 41.26], [0.48, 2.3, 41.26], [4.77, 3.19, 40.31], [1.59, 3.19, 40.31], [2.69, 2.32, 39.35], [0.49, 4.06, 39.35], [2.08, 6.45, 38.68], [1.1, 9.48, 38.67], [6.37, 5.58, 37.72], [6.37, 0.8, 37.71], [2.07, 4.69, 36.77], [1.11, 1.7, 36.77], [5.89, 4.09, 36.08], [3.66, 2.3, 36.08], [1.59, 3.19, 35.13], [4.77, 3.19, 35.14], [5.88, 2.28, 34.18], [3.67, 4.1, 34.18], [2.12, 1.65, 33.43], [1.06, 4.73, 33.43], [6.35, 0.8, 32.61], [0.04, 5.69, 32.46], [1.97, 9.33, 31.62], [1.22, 6.61, 31.62], [2.59, 4.19, 30.96], [0.6, 2.19, 30.97], [4.77, 3.19, 30.12], [1.59, 3.19, 30.0], [2.88, 2.55, 29.07], [0.29, 3.82, 29.07], [5.13, 1.57, 49.05], [4.42, 4.81, 49.04], [3.19, 0.8, 47.98], [3.18, 5.58, 48.18], [5.28, 9.37, 47.22], [4.28, 6.58, 47.23], [2.69, 8.91, 46.39], [0.49, 7.03, 46.4], [4.78, 7.97, 45.53], [1.59, 7.97, 45.48], [2.69, 7.05, 44.57], [0.49, 8.87, 44.56], [5.27, 6.49, 43.83], [4.28, 9.44, 43.82], [3.18, 5.58, 42.9], [3.18, 0.8, 42.89], [5.26, 4.69, 41.95], [4.3, 1.7, 41.95], [5.89, 8.87, 41.26], [3.66, 7.07, 41.26], [1.59, 7.97, 40.31], [4.77, 7.97, 40.31], [5.87, 7.09, 39.35], [3.67, 8.84, 39.35], [5.27, 1.68, 38.68], [4.28, 4.71, 38.67], [3.18, 0.8, 37.72], [3.18, 5.58, 37.71], [5.26, 9.46, 36.77], [4.3, 6.48, 36.77], [2.7, 8.87, 36.08], [0.48, 7.07, 36.08], [4.77, 7.97, 35.13], [1.59, 7.97, 35.14], [2.7, 7.05, 34.21], [0.48, 8.88, 34.2], [5.27, 6.61, 33.34], [4.28, 9.33, 33.34], [3.2, 5.59, 32.6], [3.14, 0.7, 32.46], [5.24, 4.78, 31.56], [4.31, 1.61, 31.56], [6.12, 9.24, 29.21], [3.44, 6.69, 29.21], [1.59, 7.96, 29.67], [4.78, 7.97, 28.86], [6.11, 6.72, 29.13], [3.44, 9.2, 29.13]], "relaxed_positions_A": [[1.59, 1.59, 6.97], [0.0, 9.55, 6.95], [0.0, 0.0, 9.15], [1.59, 1.59, 9.13], [1.59, 1.59, 11.37], [0.0, 0.0, 11.37], [0.0, 0.0, 13.62], [1.59, 1.59, 13.62], [1.59, 1.59, 15.87], [0.0, 0.0, 15.87], [0.0, 0.0, 18.12], [1.59, 1.59, 18.12], [1.59, 1.59, 20.37], [0.0, 0.0, 20.37], [0.0, 9.54, 22.62], [1.59, 1.58, 22.6], [1.59, 1.58, 24.82], [6.35, 9.53, 24.88], [0.03, 0.13, 27.18], [1.54, 1.58, 26.95], [1.59, 4.78, 6.97], [0.0, 3.18, 6.95], [0.0, 3.18, 9.15], [1.59, 4.78, 9.13], [1.59, 4.78, 11.37], [0.0, 3.18, 11.37], [0.0, 3.18, 13.62], [1.59, 4.78, 13.62], [1.59, 4.78, 15.87], [0.0, 3.18, 15.87], [0.0, 3.18, 18.12], [1.59, 4.78, 18.12], [1.59, 4.78, 20.37], [0.0, 3.18, 20.37], [6.36, 3.18, 22.61], [1.6, 4.79, 22.6], [1.6, 4.79, 24.82], [0.01, 3.2, 24.81], [6.37, 3.19, 26.99], [1.65, 4.79, 26.95], [1.59, 7.96, 6.97], [0.0, 6.37, 6.95], [0.0, 6.37, 9.15], [1.59, 7.96, 9.13], [1.59, 7.96, 11.37], [0.0, 6.37, 11.37], [0.0, 6.37, 13.62], [1.59, 7.96, 13.62], [1.59, 7.96, 15.87], [0.0, 6.37, 15.87], [0.0, 6.37, 18.12], [1.59, 7.96, 18.12], [1.59, 7.96, 20.37], [0.0, 6.37, 20.37], [0.01, 6.38, 22.62], [1.59, 7.96, 22.62], [1.59, 7.96, 24.95], [6.36, 6.38, 24.88], [0.06, 6.24, 27.19], [1.59, 7.96, 27.17], [4.78, 1.59, 6.97], [3.18, 9.55, 6.95], [3.19, 0.0, 9.15], [4.78, 1.59, 9.13], [4.78, 1.59, 11.37], [3.18, 0.0, 11.37], [3.18, 0.0, 13.62], [4.78, 1.59, 13.62], [4.78, 1.59, 15.87], [3.18, 0.0, 15.87], [3.18, 0.0, 18.12], [4.78, 1.59, 18.12], [4.78, 1.59, 20.37], [3.18, 0.0, 20.37], [3.18, 9.54, 22.62], [4.78, 1.59, 22.6], [4.77, 1.57, 24.85], [3.2, 9.54, 24.88], [3.13, 0.13, 27.19], [4.81, 1.66, 27.04], [4.78, 4.78, 6.97], [3.18, 3.18, 6.95], [3.19, 3.18, 9.15], [4.78, 4.78, 9.13], [4.78, 4.78, 11.37], [3.18, 3.18, 11.37], [3.18, 3.18, 13.62], [4.78, 4.78, 13.62], [4.78, 4.78, 15.87], [3.18, 3.18, 15.87], [3.18, 3.18, 18.12], [4.78, 4.78, 18.12], [4.78, 4.78, 20.37], [3.18, 3.18, 20.37], [3.19, 3.18, 22.61], [4.77, 4.78, 22.6], [4.78, 4.8, 24.85], [3.18, 3.17, 24.81], [3.18, 3.18, 26.99], [4.75, 4.71, 27.04], [4.78, 7.96, 6.97], [3.18, 6.37, 6.95], [3.19, 6.37, 9.15], [4.78, 7.96, 9.13], [4.78, 7.96, 11.37], [3.18, 6.37, 11.37], [3.18, 6.37, 13.62], [4.78, 7.96, 13.62], [4.78, 7.96, 15.87], [3.18, 6.37, 15.87], [3.18, 6.37, 18.12], [4.78, 7.96, 18.12], [4.78, 7.96, 20.37], [3.18, 6.37, 20.37], [3.18, 6.38, 22.62], [4.78, 7.96, 22.63], [4.78, 7.96, 24.86], [3.2, 6.39, 24.88], [3.15, 6.24, 27.18], [4.78, 7.96, 27.19], [1.95, 6.34, 48.99], [1.24, 0.03, 48.98], [0.0, 5.58, 47.91], [0.0, 0.8, 48.12], [2.1, 4.59, 47.15], [1.1, 1.8, 47.17], [5.88, 4.14, 46.32], [3.68, 2.26, 46.33], [1.59, 3.19, 45.46], [4.78, 3.19, 45.41], [5.88, 2.28, 44.5], [3.67, 4.09, 44.49], [2.09, 1.71, 43.76], [1.09, 4.66, 43.76], [6.37, 0.8, 42.83], [6.37, 5.58, 42.82], [2.07, 9.46, 41.88], [1.11, 6.48, 41.89], [2.7, 4.09, 41.19], [0.48, 2.29, 41.19], [4.78, 3.19, 40.24], [1.59, 3.19, 40.25], [2.69, 2.32, 39.29], [0.49, 4.06, 39.28], [2.08, 6.45, 38.61], [1.1, 9.48, 38.61], [6.37, 5.58, 37.65], [6.37, 0.8, 37.65], [2.07, 4.68, 36.7], [1.11, 1.7, 36.71], [5.89, 4.09, 36.01], [3.66, 2.29, 36.01], [1.59, 3.19, 35.06], [4.78, 3.19, 35.07], [5.87, 2.26, 34.14], [3.68, 4.12, 34.14], [2.11, 1.65, 33.44], [1.07, 4.73, 33.44], [6.32, 0.77, 32.51], [0.06, 5.67, 32.44], [1.95, 9.34, 31.62], [1.23, 6.59, 31.62], [2.62, 4.17, 30.98], [0.57, 2.21, 30.99], [4.77, 3.19, 30.04], [1.59, 3.19, 30.02], [2.86, 2.53, 29.09], [0.32, 3.85, 29.09], [5.13, 1.56, 48.99], [4.42, 4.8, 48.98], [3.19, 0.8, 47.91], [3.19, 5.58, 48.12], [5.28, 9.37, 47.15], [4.28, 6.58, 47.17], [2.69, 8.91, 46.32], [0.5, 7.03, 46.33], [4.78, 7.97, 45.46], [1.59, 7.97, 45.41], [2.69, 7.05, 44.5], [0.49, 8.87, 44.49], [5.27, 6.49, 43.76], [4.28, 9.44, 43.76], [3.19, 5.58, 42.83], [3.18, 0.8, 42.82], [5.26, 4.68, 41.88], [4.3, 1.7, 41.89], [5.89, 8.86, 41.19], [3.66, 7.07, 41.19], [1.59, 7.97, 40.24], [4.78, 7.97, 40.25], [5.88, 7.09, 39.29], [3.67, 8.84, 39.28], [5.27, 1.67, 38.61], [4.28, 4.7, 38.61], [3.19, 0.8, 37.65], [3.18, 5.58, 37.65], [5.26, 9.46, 36.7], [4.3, 6.48, 36.71], [2.7, 8.86, 36.01], [0.48, 7.07, 36.01], [4.78, 7.97, 35.06], [1.59, 7.97, 35.07], [2.7, 7.04, 34.16], [0.48, 8.89, 34.16], [5.28, 6.6, 33.31], [4.27, 9.33, 33.31], [3.23, 5.61, 32.51], [3.12, 0.71, 32.44], [5.27, 4.75, 31.54], [4.28, 1.63, 31.54], [6.1, 9.24, 29.32], [3.46, 6.68, 29.32], [1.59, 7.96, 29.65], [4.78, 7.96, 28.94], [6.11, 6.72, 29.19], [3.44, 9.21, 29.19]], "largest_force_eV_per_A": 0.053}, "notes_on_the_results": {"warnings": ["The slab of ScN carries a field, by which its levels are put 0.17 eV higher at the interface than in its middle. The values are less sure for that.", "In r²SCAN's narrower gaps the two crystals' bands overlap, so charge that passes between them may make the offsets too small.", "The joined cell has rearranged, moving an atom of O in YVO₄ by 1.6 Å, and another search could end elsewhere."]}, "run_times": ["structure search with the learned potential PET-MAD and D3 (216 atoms): 335 s on 16 vCPUs (Intel Xeon).", "r²SCAN+rVV10 potentials and edges of a bulk crystal in our DFT code, 2 runs (2 to 12 atoms): 3 to 9 s each on 16 vCPUs (AMD EPYC).", "HSE06 band edges of a bulk crystal in our DFT code, 2 runs (2 to 12 atoms): 4 to 21 s each on 16 vCPUs (AMD EPYC, Intel Xeon).", "r²SCAN+rVV10 relaxation of a slab in our DFT code, 3 runs (96 to 216 atoms): 102 to 858 s each on 16 vCPUs (AMD EPYC).", "r²SCAN+rVV10 single point of a slab in our DFT code, 3 runs (96 to 216 atoms): 47 to 222 s each on 16 vCPUs (AMD EPYC)."]}